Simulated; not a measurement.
{"formula": "Mn3PSe8", "space_group": "R-3m", "property": "phonon spectrum", "method": {"name": "harmonic phonons by finite displacements in r²SCAN+rVV10", "program": "The DFT code for the forces and phonopy 4.13 for the interpolation, with our own scripts for the force constants and sums", "known_error": "In our tests on crystals that r²SCAN makes magnetic metals, the highest optical frequency at Γ, without any longitudinal shift, was typically 4% from the measured one and at worst 19% (12 crystals), but it gave a stable ferromagnet (hcp Co) a large imaginary mode in two programs."}, "notes": ["The force constants are from frozen waves at 4 distinct wavevectors, on a superlattice that is at least 14 Å across. The softest waves were calculated again with more k-points.", "The electrons are smeared by 0.15 eV, which weakens any anomaly that comes from the Fermi surface.", "The sums over the modes are given whether or not the crystal survives to each temperature, and leave out anharmonicity, thermal expansion, the electrons' part and the spins' part.", "The k-points can move a metal's low modes far: in our tests a denser mesh raised one by half in one metal, and made a large imaginary one real in another.", "An instability that the Fermi surface causes between the calculated wavevectors could be missed, as could a weak one to a uniform strain.", "The Debye temperature is that of a Debye spectrum with the same mean frequency, and can lie far from the usual one, which rests on the sound waves.", "The dispersion's lines are in the reciprocal axes of the conventional cell, and run from Γ up to the wave that doubles the primitive cell. A point with * is interpolated, which is least sure for the lowest branches, and can make a real mode imaginary.", "Wavevectors q are in the reciprocal axes of the conventional cell.", "The remaining notes are on the crystal's structure and ground state.", "r²SCAN+rVV10 can choose the wrong magnetic order, or give one to a crystal that really has none."], "caution": "Some of these results are doubtful; see the notes after them.", "values": {"has_imaginary_modes": false, "highest_frequency_cm-1": 338, "optical_frequencies_at_gamma_cm-1": [88, 102, 102, 104, 104, 117, 145, 147, 147, 149, 149, 154, 154, 158, 158, 162, 162, 173, 181, 181, 192, 211, 211, 219, 235, 235, 237, 254, 254, 298, 335, 335, 337], "frequencies_at_zone_boundary_cm-1": {"q = (0, 0, 3/2)": [22, 22, 46, 99, 99, 103, 110, 110, 114, 139, 149, 149, 153, 153, 155, 158, 158, 158, 159, 159, 166, 180, 180, 187, 207, 207, 220, 235, 235, 235, 254, 254, 296, 329, 329, 338], "q = (1/2, 0, 1/2)": [52, 57, 73, 75, 86, 90, 114, 115, 127, 135, 140, 143, 151, 158, 158, 160, 160, 165, 165, 166, 173, 176, 180, 181, 221, 228, 230, 247, 261, 267, 269, 275, 284, 295, 305, 329], "q = (0, 1/2, 1)": [53, 58, 75, 78, 93, 94, 113, 113, 132, 133, 136, 147, 151, 156, 156, 160, 160, 163, 168, 170, 173, 175, 177, 180, 222, 227, 229, 247, 257, 264, 269, 276, 282, 293, 308, 321]}, "dispersion_cm-1": {"(ζ, 0, 0)": {"ζ = 0": [0, 0, 0, 88, 102, 102, 104, 104, 117, 145, 147, 147, 149, 149, 153, 154, 158, 158, 162, 162, 173, 181, 181, 192, 211, 211, 219, 235, 235, 237, 254, 254, 298, 335, 335, 337], "ζ = 3/4*": [37, 43, 69, 90, 94, 96, 101, 112, 125, 134, 146, 148, 151, 153, 156, 158, 158, 161, 165, 167, 169, 178, 179, 184, 215, 224, 232, 235, 244, 251, 254, 259, 290, 320, 321, 331], "ζ = 3/2": [53, 58, 75, 78, 93, 94, 113, 113, 132, 133, 136, 147, 151, 156, 156, 160, 160, 163, 168, 170, 173, 175, 177, 180, 222, 227, 229, 247, 257, 264, 269, 276, 282, 293, 308, 321]}, "(ζ, ζ, 0)": {"ζ = 0": [0, 0, 0, 88, 102, 102, 104, 104, 117, 145, 147, 147, 149, 149, 153, 154, 158, 158, 162, 162, 173, 181, 181, 192, 211, 211, 219, 235, 235, 237, 254, 254, 298, 335, 335, 337], "ζ = 1/3*": [60, 60, 63, 90, 99, 101, 105, 113, 115, 120, 150, 150, 153, 156, 160, 160, 161, 164, 167, 169, 171, 177, 178, 178, 227, 229, 231, 236, 269, 270, 278, 279, 282, 298, 302, 306], "ζ = 1/2": [53, 58, 75, 78, 93, 94, 113, 113, 132, 133, 136, 147, 151, 156, 156, 160, 160, 163, 168, 170, 173, 175, 177, 180, 222, 227, 229, 247, 257, 264, 269, 276, 282, 293, 308, 321]}, "(0, 0, ζ)": {"ζ = 0": [0, 0, 0, 88, 102, 102, 104, 104, 117, 145, 147, 147, 149, 149, 153, 154, 158, 158, 162, 162, 173, 181, 181, 192, 211, 211, 219, 235, 235, 237, 254, 254, 298, 335, 335, 337], "ζ = 3/4*": [15, 15, 32, 96, 100, 100, 107, 107, 116, 141, 148, 148, 150, 150, 154, 157, 158, 158, 161, 161, 170, 180, 180, 189, 209, 209, 219, 235, 235, 236, 254, 254, 297, 332, 332, 338], "ζ = 3/2": [22, 22, 46, 99, 99, 103, 110, 110, 114, 139, 149, 149, 153, 153, 155, 158, 158, 158, 159, 159, 166, 180, 180, 187, 207, 207, 220, 235, 235, 235, 254, 254, 296, 329, 329, 338]}}, "density_of_states": {"bin_width_cm-1": 20, "percent_of_modes": [0, 2, 3, 4, 7, 6, 5, 18, 18, 3, 2, 9, 6, 6, 4, 4, 4]}, "mean_frequency_cm-1": 177, "mean_frequency_by_element_cm-1": {"Mn": 227, "P": 261, "Se": 148}, "debye_temperature_of_the_mean_frequency_K": 340, "widest_gap_cm-1": 15, "branch_groups": [{"branches": 24, "range_cm-1": [0, 192], "kinetic_energy_percent": {"Se": 91}}, {"branches": 12, "range_cm-1": [207, 338], "kinetic_energy_percent": {"Mn": 59, "P": 22, "Se": 19}}], "zero_point_energy_meV_per_atom": 32.9, "vibrational_free_energy_meV_per_atom": {"50 K": 32, "100 K": 29, "200 K": 11, "298 K": -18, "600 K": -148, "1000 K": -380}, "vibrational_entropy_J_per_K_mol_atoms": {"50 K": 3.1, "100 K": 10.5, "200 K": 23.4, "298 K": 32.4, "600 K": 49.2, "1000 K": 61.8}, "isochoric_heat_capacity_J_per_K_mol_atoms": {"50 K": 6.4, "100 K": 15.1, "200 K": 21.5, "298 K": 23.3, "600 K": 24.5, "1000 K": 24.8}, "isochoric_specific_heat_at_298_K_J_per_g_K": 0.337, "mean_on_site_force_constant_N_per_m": {"Mn": 185, "P": 132, "Se": 115}, "rms_displacement_along_one_axis_at_298_K_Å": {"Mn": 0.096, "P": 0.099, "Se": 0.101}, "rms_displacement_along_one_axis_at_0_K_Å": {"Mn": 0.042, "P": 0.05, "Se": 0.042}, "rms_displacement_by_axis_at_298_K_Å": {"Mn": {"c": 0.122, "perpendicular to c": 0.08}, "P": {"c": 0.122, "perpendicular to c": 0.084}, "Se": {"c": 0.117, "perpendicular to c": 0.092}}}, "structure": {"cell": {"a": 7.059, "c": 17.889}, "sites": [["Mn", "9d", 0.5, 0, 0.5], ["P", "3b", 0, 0, 0.5], ["Se", "6c", 0, 0, 0.2451], ["Se", "18h", 0.1665, 0.8335, 0.0894]], "relaxed_in": "r²SCAN+rVV10", "starting_structure": "a guess, made by putting other elements into another crystal's structure, and relaxing or resizing it with learned potentials"}, "ground_state": {"method": "r²SCAN+rVV10", "program": "dft", "energy_above_hull_meV_per_atom": 34, "magnetic_order": "antiferromagnetic"}, "notes_on_the_results": {"notes": ["The zone's boundary is listed only where a wave doubles the cell. The softest mode there has 76% of its kinetic energy on Se and 20% on Mn, and moves the atoms mostly perpendicular to c.", "It's calculated as a metal, without LO–TO splitting, so if the real crystal has a gap, the top of each band of modes may be too low.", "The forces are those of its calculated antiferromagnetic order at 0 K.", "The remaining notes are on the crystal's structure and ground state.", "Calculated moments can open a gap as narrow as this crystal's in one that is really a metal, as r²SCAN's do in TaSe₂, though a real gap may also be wider."]}, "run_times": {"this_property": ["r²SCAN+rVV10 single point, 48 runs (spin-polarised): from 20 s (24 atoms, 108 k-points) to 5.3 min (24 atoms, 256 k-points) on 16 vCPUs (AMD EPYC), summing to 1.7 h.", "phonopy, phonon spectrum and thermal properties from given force constants (12 atoms): 2 s on 4 vCPUs (AMD EPYC).", "phonopy, phonon density of states from given force constants (12 atoms): 2 s on 4 vCPUs (AMD EPYC).", "phonopy, phonon dispersion from given force constants (12 atoms): 2 s on 4 vCPUs (AMD EPYC).", "Together these used 27 vCPU-hours."]}}